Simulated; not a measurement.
{"reaction": "CoCp(CO) + HI → CoHCpI(CO)", "what": "Oxidative addition in the gas: the metal inserts into the I–H bond of HI.", "abbreviations": {"Cp": "cyclopentadienyl, C5H5"}, "about": "One reaction of two uncharged molecules in the gas. The first is a precursor for atomic layer or chemical vapour deposition, a fragment of one or the product of its earlier exchanges, and the other a co-reactant, etchant, by-product or radical that it may meet. Such reactions run where doses overlap, and are only analogues of those on a surface. The reaction was listed by rule, so the same pair may react faster in another way, and its molecules may never have been made. Each is taken as a monomer, though some, such as BH3 and many of Al's, dimerise. Formulas show which atoms are joined, and no multiple bonds.", "method": {"program": "PySCF 2.15.1, in Gaussian basis sets with density fitting. Elements beyond Kr have scalar-relativistic core potentials, and lighter ones no relativity.", "search": "The learned potential OrbMol-v2 searched each molecule's shapes, conformers and spins. It sought the path from random guesses with the bonds half made, and by drawing the free molecules together, and followed each saddle down on both sides. Isomers of one complex are taken to interconvert freely.", "structures": "The lowest few forms of each molecule and the lowest path's saddles were relaxed in ωB97X-D3(BJ), in def2-TZVP with def2-SVP on C and H. So were that path's intermediates, and the reactants' complex and the deepest one where the potential binds them by over 34 kJ/mol, in one whole spin. That functional also gave the harmonic vibrations (by finite differences), the dipoles, the Mayer bond orders and the Hirshfeld charges, whose free atoms are spherical, spin-restricted Hartree–Fock ones.", "energies": "Single points on those structures in def2-TZVPD, with no counterpoise correction. ωB97M-V is the main method, and each molecule has the spin that is lowest in it. Open shells are unrestricted, and so is a singlet saddle, pair's complex or molecule with a partly filled d shell, where ωB97X-D3(BJ) finds that lower. Those states were tested for stability only in that functional, from which the others start. The d⁰ molecules of Cr, Ru and Os were tested too, unless a doubt says otherwise, but are taken as open shells only where all four functionals prefer that by 8 kJ/mol or more, since exact exchange favours it. Other singlet molecules are restricted and untested. r²SCAN has no exact exchange, and usually puts barriers too low. Spin–orbit coupling is left out, but for the levels of free O, OH and halogen atoms, which are from separate first-order PBE0 runs in our DFT code.", "CCSD(T)": "On restricted Hartree–Fock orbitals with a frozen core, in def2-TZVPP, plus MP2's change on going to def2-QZVPP. It isn't extrapolated to a complete basis. Transition metals' outer s and p shells, and the d shells of Ga to Br and In to I, are correlated in these valence bases with no counterpoise correction, which overbinds their saddles and complexes (by up to 26 kJ/mol, or 39%, in a few tests in MP2).", "thermal_terms": "Ideal gases at 1 bar, of rigid rotors with unscaled harmonic vibrations, each in one conformer. The entropy of modes under about 100 cm⁻¹ is damped by Grimme's formula. All the methods share these terms.", "rates": "Transition-state theory from the free reactants over each saddle, with Eckart's tunnelling. That is in series with their meeting, as hard spheres 5 Å across, and with the products' parting, by detailed balance with such a meeting (or for a single product, with its falling apart at kT/h). They're forward rates, in the limit of high pressure, with any complex in a steady state. An error of 10 kJ/mol changes one eightfold at 300 °C. The shared entropies' error can be tenfold too, and isn't in the spread."}, "known_errors": ["Against measurements on small molecules, ωB97M-V missed three of our five marks. Its reaction enthalpies are off by 7 kJ/mol on average (8%) in 27 cases with no transition metal, which passed, and by 20 (24%) in 14 with one, which missed. Its 16 rates of abstraction are off threefold on average, which passed. Its 12 other rates are off twentyfold, and their changes between like cases by 106%, which missed. The worst are its only two of transition metals: Ti(NMe2)4 with NH3 is ten million times too slow, for no known reason, and Fe(CO)4 with H2, which changes spin, 20,000 times too fast. Its 20 activation energies are off by 7 kJ/mol (42%), which missed. In that order CCSD(T), which lacks that Ti case, is off by 6%, 16%, elevenfold, eightfold and 21%. Four more cases have no calculated rate. Nearly all the rates are of silanes and germanes, and none is of Mo, W, Ru, Rh or Ir, nor of an exchange between centres, a silylation, an addition to an oxo or a transfer of O.", "In 47 random cases with a rate, most of them small, a separate search from other random starts gave one over ten times higher in 1 (2%), by 300,000 times, and over ten times lower in 2.", "DFT refines only the potential's lowest saddle for a stage, unless that fails. "], "molecules": {"CoCp(CO)": {"spin": "triplet", "charges_e": ["Co +0.15"], "dipole_D": 1.0, "symmetry_number": 1}, "HI": {"spin": "singlet", "reacting_bonds": ["I–H 1.61 Å, order 0.99"], "charges_e": ["I -0.06"], "dipole_D": 0.51, "symmetry_number": 1}, "CoHCpI(CO)": {"spin": "singlet", "reacting_bonds": ["Co–I 2.49 Å, order 0.95", "Co–H 1.44 Å, order 0.81"], "charges_e": ["Co +0.02"], "dipole_D": 5.24, "symmetry_number": 1}}, "the_parted_bond_in_the_product": "I–H 2.77 Å, order 0.03", "reaction_enthalpy_at_298_K_kJ_mol": {"ωB97M-V": -86.5, "PW6B95-D3(BJ)": -82.3, "PBE0-D3(BJ)": -86.8, "r²SCAN-D4": -136.5, "CCSD(T)": -153.7, "range": "71.4 kJ/mol, 65% of their mean size", "signs": "agree"}, "of_which_zero_point_kJ_mol": 15.5, "reaction_entropy_at_298_K_J_mol_K": -164.1, "ωB97M-V_reaction_free_energy_at_1_bar_kJ_mol": {"100 °C": -25.0, "200 °C": -8.3, "300 °C": 8.5, "400 °C": 25.1}, "paths": [{"whole_spin": "singlet", "tries": 80, "path": "The lowest found. A lower one may exist.", "stages": [{"no_barrier": "On the potential the free reactants can fall together into the product with no barrier. ωB97X-D3(BJ) single points at 23 places on that approach, from +70 to -113 kJ/mol over those molecules in their lowest spins, show none over 4 kJ/mol, though one between two of them wouldn't show, and that functional and basis tend to bind more than ωB97M-V does."}]}, {"whole_spin": "triplet", "tries": 144, "path": "The lowest found. A lower one may exist.", "stages": [{"saddle_between": "the reactants' complex and the product, by descents on the potential, whose saddle is like this one", "imaginary_mode_cm-1": "218i", "enthalpy_over_the_free_reactants_at_298_K_kJ_mol": {"ωB97M-V": -6.1, "PW6B95-D3(BJ)": -10.4, "PBE0-D3(BJ)": -15.9, "r²SCAN-D4": -36.6, "range": "30.5 kJ/mol, 177% of their mean size", "signs": "agree"}, "of_which_zero_point_kJ_mol": 1.7, "entropy_at_298_K_J_mol_K": -135.4, "parting": ["I–H 2.12 Å, order 0.23"], "forming": ["Co–I 2.54 Å, order 0.88", "Co–H 1.50 Å, order 0.62"], "charge_on_the_first_reactants_atoms_e": 0.16, "spin_on_them": 2.0, "structure_Å": "Co 0.00 0.00 0.00; C 0.38 -1.25 1.81; H 0.61 -0.82 2.78; C -0.92 -1.53 1.30; H -1.86 -1.39 1.83; C -0.77 -2.07 -0.01; H -1.58 -2.40 -0.67; C 0.61 -2.13 -0.31; H 1.05 -2.47 -1.25; C 1.33 -1.57 0.79; H 2.41 -1.48 0.87; C -0.33 1.62 0.99; O -0.42 2.57 1.60; I 0.39 0.81 -2.38; H 1.22 0.75 -0.43"}]}], "rates": {"whole_spin": "singlet", "no_saddle": "The methods enter only by the reaction's free energy, so their agreement says nothing of the rate's error.", "°C": [100, 200, 300, 400], "log10_rate_constant_cm3_per_molecule_and_s": {"ωB97M-V": [-9.6, -9.5, -9.5, -9.5], "PW6B95-D3(BJ)": [-9.6, -9.5, -9.5, -9.5], "PBE0-D3(BJ)": [-9.6, -9.5, -9.5, -9.5], "r²SCAN-D4": [-9.6, -9.5, -9.5, -9.4], "CCSD(T)": [-9.6, -9.5, -9.5, -9.4], "range": [0.0, 0.0, 0.0, 0.1]}, "ωB97M-V_log10_chance_per_collision": [0.0, 0.0, 0.0, 0.0], "ωB97M-V_limited_at_300_°C_by": "the reactants' meeting, so this is only a ceiling, and the need to line up can make the real rate far lower"}, "doubts": ["A single product has to lose its energy in collisions, so at a reactor's low pressure the rate can be far lower, or the product may fall apart in another way.", "Some of these results are doubtful; see the notes after them."], "notes_on_the_results": {"doubts": ["CCSD(T) is unsure for CoHCpI(CO), whose T1 diagnostic is 0.046.", "The rate is the singlet path's, which the reactants in their lowest spins can reach only by a change of spin. That crossing wasn't calculated, and can make it far slower.", "The triplet path, which the reactants enter with no crossing, gives a log10 rate constant of -12.7 at 300 °C in ωB97M-V, which is what would remain if they never crossed on the way in."]}, "run_times": ["search over shapes, conformers and spins, with the learned potential OrbMol-v2, 3 runs (2 to 15 atoms): 7 to 66 s each on 4 vCPUs (AMD EPYC, Intel Xeon).", "ωB97X-D3(BJ) relaxations and vibrations, and single points in four functionals, in PySCF, 2 runs (13 to 15 atoms): 1,400 to 2,287 s each on 8 vCPUs (AMD EPYC).", "ωB97X-D3(BJ) relaxations and vibrations, and single points in four functionals, in PySCF (2 atoms): 11 s on 4 vCPUs (AMD EPYC).", "search for a reaction's path, with the learned potential OrbMol-v2, 3 runs (15 atoms): 331 to 408 s each on 16 vCPUs (AMD EPYC).", "ωB97X-D3(BJ) single points along a path, in PySCF (15 atoms): 1,169 s on 8 vCPUs (AMD EPYC).", "ωB97X-D3(BJ) saddle search and vibrations, and single points in four functionals, in PySCF (15 atoms): 1,980 s on 8 vCPUs (AMD EPYC).", "CCSD(T) in a triple-zeta basis, and MP2 in that and a quadruple-zeta one, in PySCF, 2 runs (13 to 15 atoms): 7,044 to 19,295 s each on 32 vCPUs (AMD EPYC, Intel Xeon).", "CCSD(T) in a triple-zeta basis, and MP2 in that and a quadruple-zeta one, in PySCF (2 atoms): 5 s on 4 vCPUs (AMD EPYC)."]}